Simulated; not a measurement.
{"series": "Diffusion of Co along grain boundaries of Ta (bcc)", "what_changes": "the boundary", "about": "These values are gathered from the members' own records, and the series may have further members that aren't given here. A pair of members is compared in the methods that have both. The methods disagree on it if two put it in opposite orders, each by more than any stated margin, and it's otherwise too close to tell if one is within that margin. Signs are counted likewise. A percentage is null where the mean size is within the margin. Agreement between methods doesn't show that they're right.", "quantities": [{"quantity": "activation energy in the easiest direction, in eV", "methods_and_checks": ["r²SCAN forms and saddles in the DFT code, from a learned potential's search, with the other methods as single points on those structures, scaled to their own lattices. They're at 0 K, with one defect in a small periodic cell. Each activation energy counts from the lowest state in its own cell, so a boundary that binds the mover can have a higher one than the crystal and still carry more. H, B, C, N and O were made to travel only as interstitials. This sort missed its lab check, of activation energies in metals. Differences between guests in one metal were off by 0.41 eV, or 148% of their measured size. Differences between metals' self-diffusion were off by 0.50 eV, or 54% of their measured size. Most guests' measurements are of the triple product, which includes segregation, and were compared with the route's top over the guest in the perfect crystal. The median of three of our higher-energy boundaries stood for a polycrystal. Each was taken in its easiest direction, though a real polycrystal needs the harder ones too."], "members": [{"member": "Σ3 (112)[1-10] symmetric tilt boundary", "r²SCAN": 2.53, "PBEsol": 2.46, "RPBE": 2.35}, {"member": "Σ3 (111)[1-10] symmetric tilt boundary", "note": "For Co as an interstitial, or on a site beside an interstitial Ta atom, at the boundary: in this narrow cell it can travel through its periodic image, by a closed row of displaced atoms or by leaving a part of itself behind, which is no lone defect's route. Such forms, and the hops whose proposed paths do so, were set aside. For Co as an interstitial, or on a site beside an interstitial Ta atom, at the boundary: the host can rebuild around it into a structure that is 5.29 eV lower in r²SCAN, at the relaxations' settings. That was set aside, so its forms here are only metastable, and a route through rebuilt ones might have a lower top.", "r²SCAN": 2.83, "PBEsol": 2.87, "RPBE": 2.74}, {"member": "Σ5 (310)[001] symmetric tilt boundary", "r²SCAN": 2.34, "PBEsol": 2.33, "RPBE": 2.19}], "agreement": {"margin": 0.05, "PBEsol against r²SCAN": {"on_each_member's_sign": {"agree": 3, "disagree": 0}, "on_each_pair's_order": {"agree": 3, "disagree": 0}, "mean_difference": -0.0133, "mean_absolute_difference_as_percent_of_the_mean_size": 1.6, "mean_absolute_difference_in_changes_between_members_as_percent_of_their_mean_size": 22.4}, "RPBE against r²SCAN": {"on_each_member's_sign": {"agree": 3, "disagree": 0}, "on_each_pair's_order": {"agree": 3, "disagree": 0}, "mean_difference": -0.14, "mean_absolute_difference_as_percent_of_the_mean_size": 5.5, "mean_absolute_difference_in_changes_between_members_as_percent_of_their_mean_size": 18.4}}}, {"quantity": "segregation energy of the lowest state, in eV (negative where it's bound)", "methods_and_checks": ["r²SCAN forms and saddles in the DFT code, from a learned potential's search, with the other methods as single points on those structures, scaled to their own lattices. They're at 0 K, with one defect in a small periodic cell. Each activation energy counts from the lowest state in its own cell, so a boundary that binds the mover can have a higher one than the crystal and still carry more. H, B, C, N and O were made to travel only as interstitials. This sort missed its lab check, of activation energies in metals. Differences between guests in one metal were off by 0.41 eV, or 148% of their measured size. Differences between metals' self-diffusion were off by 0.50 eV, or 54% of their measured size. Most guests' measurements are of the triple product, which includes segregation, and were compared with the route's top over the guest in the perfect crystal. The median of three of our higher-energy boundaries stood for a polycrystal. Each was taken in its easiest direction, though a real polycrystal needs the harder ones too."], "members": [{"member": "Σ3 (112)[1-10] symmetric tilt boundary", "r²SCAN": -0.02, "PBEsol": 0.05, "RPBE": 0.03}, {"member": "Σ3 (111)[1-10] symmetric tilt boundary", "note": "For Co as an interstitial, or on a site beside an interstitial Ta atom, at the boundary: in this narrow cell it can travel through its periodic image, by a closed row of displaced atoms or by leaving a part of itself behind, which is no lone defect's route. Such forms, and the hops whose proposed paths do so, were set aside. For Co as an interstitial, or on a site beside an interstitial Ta atom, at the boundary: the host can rebuild around it into a structure that is 5.29 eV lower in r²SCAN, at the relaxations' settings. That was set aside, so its forms here are only metastable, and a route through rebuilt ones might have a lower top.", "r²SCAN": -1.2, "PBEsol": -1.31, "RPBE": -1.19}, {"member": "Σ5 (310)[001] symmetric tilt boundary", "r²SCAN": -0.79, "PBEsol": -0.9, "RPBE": -0.82}], "agreement": {"margin": 0.05, "PBEsol against r²SCAN": {"on_each_member's_sign": {"agree": 2, "disagree": 0, "too_close_to_tell": 1}, "on_each_pair's_order": {"agree": 3, "disagree": 0}, "mean_difference": -0.05, "mean_absolute_difference_as_percent_of_the_mean_size": 14.4, "mean_absolute_difference_in_changes_between_members_as_percent_of_their_mean_size": 15.3}, "RPBE against r²SCAN": {"on_each_member's_sign": {"agree": 2, "disagree": 0, "too_close_to_tell": 1}, "on_each_pair's_order": {"agree": 3, "disagree": 0}, "mean_difference": 0.01, "mean_absolute_difference_as_percent_of_the_mean_size": 4.5, "mean_absolute_difference_in_changes_between_members_as_percent_of_their_mean_size": 6.8}}}, {"quantity": "activation energy in the easiest direction less the perfect crystal's, in eV", "methods_and_checks": ["r²SCAN forms and saddles in the DFT code, from a learned potential's search, with the other methods as single points on those structures, scaled to their own lattices. They're at 0 K, with one defect in a small periodic cell. Each activation energy counts from the lowest state in its own cell, so a boundary that binds the mover can have a higher one than the crystal and still carry more. H, B, C, N and O were made to travel only as interstitials. This sort missed its lab check, of activation energies in metals. Differences between guests in one metal were off by 0.41 eV, or 148% of their measured size. Differences between metals' self-diffusion were off by 0.50 eV, or 54% of their measured size. Most guests' measurements are of the triple product, which includes segregation, and were compared with the route's top over the guest in the perfect crystal. The median of three of our higher-energy boundaries stood for a polycrystal. Each was taken in its easiest direction, though a real polycrystal needs the harder ones too."], "members": [{"member": "Σ3 (112)[1-10] symmetric tilt boundary", "r²SCAN": -0.03, "PBEsol": -0.18, "RPBE": -0.14}, {"member": "Σ3 (111)[1-10] symmetric tilt boundary", "note": "For Co as an interstitial, or on a site beside an interstitial Ta atom, at the boundary: in this narrow cell it can travel through its periodic image, by a closed row of displaced atoms or by leaving a part of itself behind, which is no lone defect's route. Such forms, and the hops whose proposed paths do so, were set aside. For Co as an interstitial, or on a site beside an interstitial Ta atom, at the boundary: the host can rebuild around it into a structure that is 5.29 eV lower in r²SCAN, at the relaxations' settings. That was set aside, so its forms here are only metastable, and a route through rebuilt ones might have a lower top.", "r²SCAN": 0.27, "PBEsol": 0.22, "RPBE": 0.25}, {"member": "Σ5 (310)[001] symmetric tilt boundary", "r²SCAN": -0.22, "PBEsol": -0.31, "RPBE": -0.29}], "agreement": {"margin": 0.05, "PBEsol against r²SCAN": {"on_each_member's_sign": {"agree": 2, "disagree": 0, "too_close_to_tell": 1}, "on_each_pair's_order": {"agree": 3, "disagree": 0}, "mean_difference": -0.0967, "mean_absolute_difference_as_percent_of_the_mean_size": 55.8, "mean_absolute_difference_in_changes_between_members_as_percent_of_their_mean_size": 20.4}, "RPBE against r²SCAN": {"on_each_member's_sign": {"agree": 2, "disagree": 0, "too_close_to_tell": 1}, "on_each_pair's_order": {"agree": 3, "disagree": 0}, "mean_difference": -0.0667, "mean_absolute_difference_as_percent_of_the_mean_size": 38.5, "mean_absolute_difference_in_changes_between_members_as_percent_of_their_mean_size": 18.4}}}, {"quantity": "activation energy of that mover's dilute flux in the easiest direction less the perfect crystal's, in eV (with the segregation energy counted)", "methods_and_checks": ["r²SCAN forms and saddles in the DFT code, from a learned potential's search, with the other methods as single points on those structures, scaled to their own lattices. They're at 0 K, with one defect in a small periodic cell. Each activation energy counts from the lowest state in its own cell, so a boundary that binds the mover can have a higher one than the crystal and still carry more. H, B, C, N and O were made to travel only as interstitials. This sort missed its lab check, of activation energies in metals. Differences between guests in one metal were off by 0.41 eV, or 148% of their measured size. Differences between metals' self-diffusion were off by 0.50 eV, or 54% of their measured size. Most guests' measurements are of the triple product, which includes segregation, and were compared with the route's top over the guest in the perfect crystal. The median of three of our higher-energy boundaries stood for a polycrystal. Each was taken in its easiest direction, though a real polycrystal needs the harder ones too."], "members": [{"member": "Σ3 (112)[1-10] symmetric tilt boundary", "r²SCAN": -0.05, "PBEsol": -0.13, "RPBE": -0.11}, {"member": "Σ3 (111)[1-10] symmetric tilt boundary", "note": "For Co as an interstitial, or on a site beside an interstitial Ta atom, at the boundary: in this narrow cell it can travel through its periodic image, by a closed row of displaced atoms or by leaving a part of itself behind, which is no lone defect's route. Such forms, and the hops whose proposed paths do so, were set aside. For Co as an interstitial, or on a site beside an interstitial Ta atom, at the boundary: the host can rebuild around it into a structure that is 5.29 eV lower in r²SCAN, at the relaxations' settings. That was set aside, so its forms here are only metastable, and a route through rebuilt ones might have a lower top.", "r²SCAN": -0.93, "PBEsol": -1.08, "RPBE": -0.94}, {"member": "Σ5 (310)[001] symmetric tilt boundary", "r²SCAN": -1.01, "PBEsol": -1.21, "RPBE": -1.11}], "agreement": {"margin": 0.05, "PBEsol against r²SCAN": {"on_each_member's_sign": {"agree": 2, "disagree": 0, "too_close_to_tell": 1}, "on_each_pair's_order": {"agree": 3, "disagree": 0}, "mean_difference": -0.143, "mean_absolute_difference_as_percent_of_the_mean_size": 21.6, "mean_absolute_difference_in_changes_between_members_as_percent_of_their_mean_size": 12.5}, "RPBE against r²SCAN": {"on_each_member's_sign": {"agree": 2, "disagree": 0, "too_close_to_tell": 1}, "on_each_pair's_order": {"agree": 3, "disagree": 0}, "mean_difference": -0.0567, "mean_absolute_difference_as_percent_of_the_mean_size": 8.5, "mean_absolute_difference_in_changes_between_members_as_percent_of_their_mean_size": 9.4}}}]}